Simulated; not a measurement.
{"property": "segregation of a dopant, solute or vacancy to a planar fault", "host": "GaSb", "host_structure": "zinc-blende", "fault": "coherent twin boundary on (1 1 1)", "guest": "Sn on a site of Sb, at a charge of −1", "series": ["Guests on sites of Sb at the coherent twin boundary on (1 1 1) in zinc-blende GaSb"], "definition": "A segregation energy is that of the cell with the guest at a site, less that with it at the reference, 8.4 Å from the fault's middle. A negative one means that the fault binds the guest. The twin is a rotated one, which keeps the crystal's polarity. The cell has a uniform background of opposite charge, and no free carriers. The record is for this charge alone, which needn't be the stable one. The fault is polar: in r²SCAN an electron's potential energy steps by −0.009 eV across it, as the height rises towards the cation face. So a negative guest lies 0.009 eV higher anywhere below the fault, until free carriers screen the step. Its energies are shifted to count from the crystal on the other side, with the repeated cell's own field taken out. Every method takes r²SCAN's step, so they agree more than they otherwise would.", "method": "r²SCAN, with plane waves and PAW, in a fixed periodic cell of 240 sites, in which the faults lie 18 Å apart and the guest 15.0 Å from its images. The learned potential PET-MAD, which knows no charge, relaxed 20 starts, with the guest or its neighbours pushed off each site. r²SCAN relaxed every atom, from each ideal site, shaken and without symmetry. The plane waves faded out smoothly about a cutoff of 360 eV, with Gaussian smearing of 0.01 eV, and energies are taken to zero width. The k-mesh was 2×2×1, shifted off Γ. The DFT code's search for lower electronic states ran on each final structure, and included magnetic ones. HSE06 and PBEsol repeated the main sites as single points on r²SCAN's structures, at 300 and 300 eV. The structures were scaled by 0.997 for PBEsol, which brings the pure host to that functional's own volume. There is no spin–orbit coupling, and no vibration or temperature. Neighbours are listed out to 3.24 Å, or to 1.22 times the nearest one's distance if that is more.", "known_errors": "No segregation energy has been checked against a measurement. Wider or longer cells moved ten guests' energies by 0.003 eV (3%) on average, and at most by 0.019. A search with about three times the starts, and harder shakes, changed one of 32 cases drawn at random by over 0.01 eV: an interstitial H, by 0.08. None of those guests had a lone pair.", "segregation_energy_on_the_site_nearest_the_fault's_middle_eV": {"r2SCAN": 0.013, "HSE06": 0.011, "PBEsol": 0.014}, "agreement": "The methods agree on the sign. They span 0.003, or 24% of their mean size.", "lowest_site_near_the_fault": {"height_ang": 4.88, "segregation_energy_eV": {"r2SCAN": 0.0, "HSE06": 0.0, "PBEsol": 0.0}}, "sites": [{"height_ang": 1.34, "segregation_energy_eV": {"r2SCAN": 0.013, "HSE06": 0.011, "PBEsol": 0.014}, "r2SCAN": {"without_the_guest": {"stacking": "hexagonal", "neighbours_ang": "3 Ga at 2.656, 1 Ga at 2.672", "bader_charge_e": -0.38}, "neighbours_ang": "3 Ga at 2.604, 1 Ga at 2.619", "move_off_the_site_ang": 0.01, "bader_charge_e": -0.03, "gap_on_a_mesh_that_misses_the_band_edges_eV": 0.98}}, {"height_ang": -2.22, "segregation_energy_eV": {"r2SCAN": 0.023, "HSE06": 0.02, "PBEsol": 0.024}, "r2SCAN": {"without_the_guest": {"stacking": "cubic", "neighbours_ang": "4 Ga at 2.656", "bader_charge_e": -0.38}, "neighbours_ang": "4 Ga at 2.603", "move_off_the_site_ang": 0.0, "bader_charge_e": -0.03, "gap_on_a_mesh_that_misses_the_band_edges_eV": 0.97}}, {"height_ang": 4.88, "segregation_energy_eV": {"r2SCAN": 0.0, "HSE06": 0.0, "PBEsol": 0.0}, "r2SCAN": {"without_the_guest": {"stacking": "cubic", "neighbours_ang": "4 Ga at 2.654", "bader_charge_e": -0.38}, "neighbours_ang": "4 Ga at 2.601", "move_off_the_site_ang": 0.0, "bader_charge_e": -0.02, "gap_on_a_mesh_that_misses_the_band_edges_eV": 0.99}}, {"height_ang": -5.76, "segregation_energy_eV": {"r2SCAN": 0.009}, "r2SCAN": {"without_the_guest": {"stacking": "cubic", "neighbours_ang": "4 Ga at 2.655", "bader_charge_e": -0.38}, "neighbours_ang": "4 Ga at 2.602", "move_off_the_site_ang": 0.0, "bader_charge_e": -0.03, "gap_on_a_mesh_that_misses_the_band_edges_eV": 0.98}}, {"height_ang": 8.42, "role": "the reference", "stands_at_eV": 0.0, "r2SCAN": {"without_the_guest": {"stacking": "cubic", "neighbours_ang": "4 Ga at 2.655", "bader_charge_e": -0.38}, "neighbours_ang": "4 Ga at 2.602", "move_off_the_site_ang": 0.0, "bader_charge_e": -0.03, "gap_on_a_mesh_that_misses_the_band_edges_eV": 0.99}}], "clean_fault_r2SCAN": {"energy_mJ_per_m2": 21.5, "expansion_along_the_normal_ang": 0.014, "volume_for_each_site_ang3": 28.85}, "perfect_crystal_r2SCAN": {"space_group": "F-43m (216)", "unstrained_cell_to_which_the_indices_refer": {"a_ang": 6.132, "b_ang": 6.132, "c_ang": 6.132, "alpha": 90.0, "beta": 90.0, "gamma": 90.0}, "bulk_modulus_at_fixed_shape_and_sites_GPa": 54, "unstrained_gap_eV": 0.42}, "structures_r2SCAN": {"about": "The atoms are those nearest the guest, in Å from it, with z along the fault's normal.", "cell_ang": [[13.009, -7.511, 0.0], [0.0, 15.021, 0.0], [0.0, 0.0, 35.433]], "at_a_height_of_1.34_ang": ["Sn 0.000 0.000 0.000", "Ga 2.124 1.226 0.870", "Ga -0.001 -2.454 0.871", "Ga -2.125 1.226 0.871", "Ga 0.002 0.001 -2.619", "Sb 2.153 -3.762 0.014", "Sb 2.181 1.259 3.530", "Sb 2.182 3.747 0.014", "Sb 4.336 0.017 0.014", "Sb -2.154 -3.763 0.014", "Sb 0.001 -2.517 3.531", "Sb -4.336 0.017 0.014", "Sb -2.180 1.259 3.531", "Sb -2.182 3.746 0.014", "Sb 0.001 -2.488 -3.567", "Sb -2.155 1.246 -3.567", "Sb 2.157 1.245 -3.567"], "at_the_reference": ["Sn 0.000 0.000 0.000", "Ga 2.125 1.227 0.861", "Ga -0.001 -2.454 0.862", "Ga -2.126 1.227 0.862", "Ga 0.000 -0.001 -2.603", "Sb 2.180 1.259 3.525", "Sb 0.000 -2.518 3.526", "Sb 0.001 2.489 -3.546", "Sb -2.156 -1.245 -3.546", "Sb 2.156 -1.244 -3.546", "Sb -2.181 1.259 3.526", "Sb 2.155 -3.761 0.010", "Sb -4.334 0.015 0.010", "Sb 2.180 3.747 0.009", "Sb -2.155 -3.762 0.010", "Sb -2.180 3.747 0.009", "Sb 4.335 0.014 0.009"]}, "run_times": ["r²SCAN relaxation of the perfect crystal, in the DFT code (2 atoms): 9 s on 8 vCPUs (AMD EPYC).", "r²SCAN relaxation of a fault, with single points of it and of the perfect crystal, in the DFT code, 2 runs (20 to 40 atoms): 244 to 371 s each on 16 vCPUs (AMD EPYC, Intel Xeon).", "a search of a guest's sites and forms on the learned potential PET-MAD (240 atoms): 112 s on 16 vCPUs (AMD EPYC).", "r²SCAN runs of the wide cell without a guest, in the DFT code, 2 runs (240 atoms): 206 to 748 s each on 16 vCPUs (Intel Xeon).", "r²SCAN relaxation and single point of a guest at one site, in the DFT code, 5 runs (240 atoms): 959 to 2,654 s each on 16 vCPUs (AMD EPYC, Intel Xeon).", "HSE06 single points on r²SCAN's structures, in the DFT code (240 atoms): 163 s on one H100.", "PBEsol search for the perfect crystal's volume, in the DFT code (2 atoms): 5 s on 8 vCPUs (AMD EPYC).", "PBEsol single points on r²SCAN's structures, in the DFT code, 4 runs (240 atoms): 18 to 19 s each on one H100."]}